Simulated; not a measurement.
{"fragment": "ScBr3", "formula": "ScBr3", "covered_by": "Br*, about 7.7 a nm²", "face": "Al₃Sc(111)", "about": "Part of a network of reactions for the thermal atomic layer deposition of Al3Sc on itself. The slab was cut from the crystal at rev-vdW-DF2's lattice (a = 4.094 Å), and is 7.3 Å thick, with its lowest 50% of atoms held and Al and Sc outermost. In rev-vdW-DF2 it had the lowest surface energy of 9 endings of 5 low-index faces that aren't polar, each in its smallest cell, at chemical potentials midway between those of the film's equilibria with its two neighbouring solids. In rev-vdW-DF2's tests of this slab with Cl, CO and an adatom, a finer k-mesh than the energies' moved an energy of adsorption by up to 0.03 eV (2.3%), a wider cell (where the site was the same) by 0.04 eV (2.8%), and more held layers by 0.11 eV (7.6%), where the percentages are of those energies' mean size.", "method": "Plane-wave PAW DFT. rev-vdW-DF2 made the structures and vibrations, from starts that learned potentials proposed, and r²SCAN+rVV10, optB88-vdW and RPBE are single points on those structures. optB88-vdW is close kin to rev-vdW-DF2, so their agreement shows little. RPBE has no dispersion, so it binds large fragments too weakly, to the slab and to each other. A star marks what is adsorbed. Energies are electronic, with no zero-point energy unless they say so. PET-MAD ran with D3 dispersion.", "no_result": "In DFT no start left it on the surface with the layer and the slab whole, and with no bond to a spectator that would count here as another species. That doesn't show that it can't bind.", "run_times": ["a search for a fragment's layers with the learned potential PET-MAD (80 atoms): 1,519 s on 16 vCPUs (AMD EPYC).", "anneals by molecular dynamics, and relaxations with a learned potential, and not DFT (73 atoms): 122 s on one shared H100.", "relaxations with a learned potential, and not DFT, 2 runs (73 to 77 atoms): 1 s each on one shared H100.", "rev-vdW-DF2 relaxation of a slab, 9 runs (73 to 77 atoms): 44 to 318 s each on 16 vCPUs (AMD EPYC, Intel Xeon).", "rev-vdW-DF2 single point on a slab, with a search for lower electronic states, 3 runs (73 atoms): 24 to 200 s each on 16 vCPUs (AMD EPYC, Intel Xeon).", "a search for a fragment's poses with the learned potential PET-MAD (68 atoms): 714 s on 16 vCPUs (AMD EPYC).", "a search for a fragment's poses among spectators with the learned potential PET-MAD (77 atoms): 407 s on 16 vCPUs (AMD EPYC).", "r²SCAN+rVV10 single point on a slab, with a search for lower electronic states (73 atoms): 193 s on 16 vCPUs (Intel Xeon).", "optB88-vdW single point on a slab, with a search for lower electronic states (73 atoms): 235 s on 16 vCPUs (Intel Xeon).", "RPBE single point on a slab, with a search for lower electronic states (73 atoms): 46 s on 16 vCPUs (Intel Xeon)."]}